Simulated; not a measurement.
{"series": "Guests on sites of Al at the prismatic stacking fault on (1 1 -2 0), with a shift of 1/2[1 -1 0 1] in wurtzite AlN", "what_changes": "the guest", "about": "These values are gathered from the members' own records, and the series may have further members that aren't given here. A pair of members is compared in the methods that have both. The methods disagree on it if two put it in opposite orders, each by more than any stated margin, and it's otherwise too close to tell if one is within that margin. Signs are counted likewise. A percentage is null where the mean size is within the margin. Agreement between methods doesn't show that they're right.", "quantities": [{"quantity": "the segregation energy on the site nearest the fault's middle, in eV", "methods_and_checks": ["Each energy is against a site far from the fault, and is negative where the fault binds the guest. r²SCAN relaxed a member in the DFT code, with plane waves and PAW, and any other functional is a single point on that structure, scaled to its own volume but for HSE06 and TASK. No segregation energy has been checked against a measurement."], "members": [{"member": "Be on a site of Al, at a charge of −1", "r2SCAN": -0.157, "HSE06": -0.151, "PBEsol": -0.124}, {"member": "B on a site of Al, neutral", "r2SCAN": -0.085, "HSE06": -0.087, "PBEsol": -0.048}, {"member": "C on a site of Al, at a charge of +1", "r2SCAN": -0.292, "HSE06": -0.235, "PBEsol": -0.121}, {"member": "Mg on a site of Al, at a charge of −1", "r2SCAN": -0.252, "HSE06": -0.237, "PBEsol": -0.237}, {"member": "Si on a site of Al, at a charge of +1", "r2SCAN": 0.093, "HSE06": 0.085, "PBEsol": 0.085}, {"member": "Ca on a site of Al, at a charge of −1", "r2SCAN": -0.709, "HSE06": -0.669, "PBEsol": -0.65}, {"member": "Sc on a site of Al, neutral", "r2SCAN": -0.268, "HSE06": -0.248, "PBEsol": -0.251}, {"member": "Ti on a site of Al, at a charge of +1", "r2SCAN": -0.074, "HSE06": -0.06, "PBEsol": -0.08}, {"member": "Mn on a site of Al, at a charge of −1", "r2SCAN": -0.341, "HSE06": -0.314, "PBEsol": -0.291}, {"member": "Fe on a site of Al, neutral", "r2SCAN": -0.179, "HSE06": -0.151, "PBEsol": -0.176}, {"member": "Zn on a site of Al, at a charge of −1", "r2SCAN": -0.274, "HSE06": -0.255, "PBEsol": -0.243}, {"member": "Ga on a site of Al, neutral", "r2SCAN": -0.055, "HSE06": -0.045, "PBEsol": -0.05}, {"member": "Ge on a site of Al, at a charge of +1", "r2SCAN": 0.062, "HSE06": 0.068, "PBEsol": 0.051}, {"member": "As on a site of Al, neutral", "note": "The guest or a neighbour lies off its site at the reference, and that form feels its images.", "r2SCAN": -1.086, "HSE06": -1.032, "PBEsol": -1.057}, {"member": "Y on a site of Al, neutral", "r2SCAN": -0.539, "HSE06": -0.5, "PBEsol": -0.489}, {"member": "Zr on a site of Al, at a charge of +1", "r2SCAN": -0.172, "HSE06": -0.151, "PBEsol": -0.166}, {"member": "Cd on a site of Al, at a charge of −1", "r2SCAN": -0.502, "HSE06": -0.454, "PBEsol": -0.445}, {"member": "In on a site of Al, neutral", "r2SCAN": -0.249, "HSE06": -0.213, "PBEsol": -0.231}, {"member": "Sn on a site of Al, at a charge of +1", "r2SCAN": -0.079, "HSE06": -0.05, "PBEsol": -0.089}, {"member": "Sb on a site of Al, neutral", "note": "The guest or a neighbour lies off its site at the reference, and that form feels its images.", "r2SCAN": -1.719, "HSE06": -1.661, "PBEsol": -1.519}, {"member": "Tl on a site of Al, neutral", "r2SCAN": -0.474, "HSE06": -0.403, "PBEsol": -0.424}], "agreement": {"margin": 0.01, "all methods": {"on_each_member's_sign": {"agree": 21, "disagree": 0}, "on_each_pair's_order": {"agree": 192, "disagree": 8, "too_close_to_tell": 10}}, "HSE06 against r2SCAN": {"on_each_member's_sign": {"agree": 21, "disagree": 0}, "on_each_pair's_order": {"agree": 199, "disagree": 2, "too_close_to_tell": 9}, "mean_difference": 0.028, "mean_absolute_difference_as_percent_of_the_mean_size": 7.9, "mean_absolute_difference_in_changes_between_members_as_percent_of_their_mean_size": 6.1}, "PBEsol against r2SCAN": {"on_each_member's_sign": {"agree": 21, "disagree": 0}, "on_each_pair's_order": {"agree": 195, "disagree": 7, "too_close_to_tell": 8}, "mean_difference": 0.0379, "mean_absolute_difference_as_percent_of_the_mean_size": 11.3, "mean_absolute_difference_in_changes_between_members_as_percent_of_their_mean_size": 12.9}}}, {"quantity": "the segregation energy on the next site, 2.4 Å from the fault's middle, in eV", "methods_and_checks": ["Each energy is against a site far from the fault, and is negative where the fault binds the guest. r²SCAN relaxed a member in the DFT code, with plane waves and PAW, and any other functional is a single point on that structure, scaled to its own volume but for HSE06 and TASK. No segregation energy has been checked against a measurement."], "members": [{"member": "Be on a site of Al, at a charge of −1", "r2SCAN": -0.002, "HSE06": -0.004, "PBEsol": -0.008}, {"member": "B on a site of Al, neutral", "r2SCAN": -0.262, "HSE06": -0.261, "PBEsol": -0.256}, {"member": "C on a site of Al, at a charge of +1", "r2SCAN": -0.431, "HSE06": -0.432, "PBEsol": -0.422}, {"member": "Mg on a site of Al, at a charge of −1", "r2SCAN": 0.241, "HSE06": 0.238, "PBEsol": 0.224}, {"member": "Si on a site of Al, at a charge of +1", "r2SCAN": -0.173, "HSE06": -0.172, "PBEsol": -0.166}, {"member": "Ca on a site of Al, at a charge of −1", "r2SCAN": 0.453, "HSE06": 0.443, "PBEsol": 0.402}, {"member": "Sc on a site of Al, neutral", "r2SCAN": 0.179, "HSE06": 0.171, "PBEsol": 0.151}, {"member": "Ti on a site of Al, at a charge of +1", "r2SCAN": -0.031, "HSE06": -0.04, "PBEsol": -0.042}, {"member": "Mn on a site of Al, at a charge of −1", "r2SCAN": 0.28, "HSE06": 0.284, "PBEsol": 0.236}, {"member": "Fe on a site of Al, neutral", "r2SCAN": 0.082, "HSE06": 0.077, "PBEsol": 0.062}, {"member": "Zn on a site of Al, at a charge of −1", "r2SCAN": 0.234, "HSE06": 0.233, "PBEsol": 0.207}, {"member": "Ga on a site of Al, neutral", "r2SCAN": 0.059, "HSE06": 0.056, "PBEsol": 0.047}, {"member": "Ge on a site of Al, at a charge of +1", "r2SCAN": -0.078, "HSE06": -0.08, "PBEsol": -0.082}, {"member": "As on a site of Al, neutral", "note": "The guest or a neighbour lies off its site at the reference, and that form feels its images.", "r2SCAN": 0.096, "HSE06": 0.08, "PBEsol": 0.076}, {"member": "Y on a site of Al, neutral", "r2SCAN": 0.319, "HSE06": 0.307, "PBEsol": 0.276}, {"member": "Zr on a site of Al, at a charge of +1", "r2SCAN": 0.106, "HSE06": 0.096, "PBEsol": 0.08}, {"member": "Cd on a site of Al, at a charge of −1", "r2SCAN": 0.428, "HSE06": 0.415, "PBEsol": 0.38}, {"member": "In on a site of Al, neutral", "r2SCAN": 0.252, "HSE06": 0.24, "PBEsol": 0.22}, {"member": "Sn on a site of Al, at a charge of +1", "r2SCAN": 0.105, "HSE06": 0.097, "PBEsol": 0.084}, {"member": "Sb on a site of Al, neutral", "note": "The guest or a neighbour lies off its site at the reference, and that form feels its images.", "HSE06": -0.002, "PBEsol": 0.007}, {"member": "Tl on a site of Al, neutral", "r2SCAN": 0.333, "HSE06": 0.313, "PBEsol": 0.289}]}]}